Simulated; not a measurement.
{"property": "binding of a point defect to a dislocation", "host": "W", "host_structure": "bcc", "dislocation": "1/2⟨111⟩ edge dislocation", "burgers_vector": "1/2⟨111⟩, 2.73 Å long", "line": "⟨112⟩", "glide_plane": "{110}", "defect": "Nb in place of W", "series": ["Substitutes for W, and its vacancy, at the 1/2⟨111⟩ edge dislocation in W, by defect", "Nb in place of W at the dislocations of W, by dislocation", "Substitutional Nb at the 1/2⟨111⟩ edge dislocation in bcc elements, by host"], "definition": "The defect's energy in the perfect crystal less that at its best place found at the core, each over the same cell without it, so that a positive value means attraction. The defect is defined by the atoms added and removed, and may take any shape.", "cell": "A periodic cell of 609 atoms, 7.7 Å long along the line, has two straight dislocations of opposite sign. Each lies 24 Å from the nearest other, and the cell was strained to cancel its mean normal stresses across the line, which leaves shear stresses of up to 0.2 GPa. One dislocation takes the defect.", "method": "Plane-wave PAW DFT in our DFT code, at 0 K, with no vibrations or spin–orbit coupling. Every run has a cutoff of 330 eV (the middle of its fade, and below the program's default for many elements), with our DFT code's larger frozen core for W, and Gaussian smearing of 0.25 eV. PBEsol relaxed the structures, at its own lattice. The values in r²SCAN and RPBE are single points on those, scaled to each one's own volume. Each supercell's energy follows our DFT code's search for lower electronic states, magnetic ones included. The reference is a perfect supercell of 216 atoms with the same length along the line. Forces are under 0.02 eV/Å, with the atoms over 11 Å across the line from the defect held, on a 1×1×2 k-mesh that is shifted by a quarter step. Half-shifted meshes of 2×2×8 and 3×3×8 in the two cells, run from the same moments with no new search, change PBEsol's binding by +0.02 eV, which is added to each method's value. They also decide between places within 0.08 eV.", "search": "At the core the learned potential PET-MAD made 48 relaxations, from unlike sites and from random leaps. DFT relaxed 5 structures: the lowest of those and some sites picked for their strain or bonding. The perfect crystal was searched likewise, with 1 in DFT.", "known_errors": "This kind of calculation narrowly missed its check against measurements. r²SCAN gave 9 of 13 bindings within a factor of 1.5 (median error 18%), while H in Al, N in Fe, O in Ta and Ag in Al were 36 to 70% too weak. Differences between like cases had 13 of 16 signs right, but a median error of 53%, where 50% was allowed. That covers only the hosts Al, Fe, Ni, Cu, Ag, Ta and W. In a test with embedded-atom potentials, this cell bound a vacancy 6% more strongly in W and 2% more strongly in Fe than a cell over twice as wide. In 5 DFT repeats, a line at least half as long again changed the binding by 0.015 eV (3%) on average. In 11 random cases, a search twice as wide and from another seed changed none by over 0.03 eV (3%). On nine bindings in Al, Cu, Mo and W, eight of them in smaller cells, r²SCAN in VASP differed by 0.012 eV (2%) on average, and by at most 0.035 eV (9%). On 27 in Al, Nb and Ta it differed by 0.029 eV (4%) on average, and most for Fe, whose moments differed too: by 0.12 eV (14%) in Ta, and by 0.23 eV in Nb, where our DFT code found no binding. In 58 tests of r²SCAN, PBEsol and RPBE on small cells, these settings gave forces within 0.5% of those at 600 eV with the default cores.", "binding_energy_eV": {"PBEsol": 0.43, "r²SCAN": 0.55, "RPBE": 0.44}, "agreement": "All find attraction. They span 0.12 eV, or 25% of their mean size.", "by_place": {"about": "PBEsol's binding at each unlike place that it relaxed, on the relaxations' mesh, plus the finer meshes' change of the best place's binding. So the other rows can be 0.1 eV off.", "columns": ["x from the core's middle (Å)", "y", "the clean site's volume (% over the crystal's)", "nearest atoms", "binding (eV)"], "rows": [[0.3, 1.7, 16.7, "13 W at 2.72–3.37 Å", 0.43], [-0.8, 1.7, 16.0, "12 W at 2.71–3.35 Å", 0.41], [-4.7, -14.0, -0.1, "14 W at 2.73–3.17 Å", 0.0, "between the dislocations"], [-0.2, -2.9, -5.0, "14 W at 2.62–3.14 Å", -0.16], [-1.0, -0.6, -2.9, "10 W at 2.48–3.07 Å", -0.3]]}, "structures_in_PBEsol": {"about": "Of the main states. Atoms are given in Å from the guest, with z along the line, and at the core y normal to {110}. The crystal's nearest neighbours are 2.73 Å apart. A Löwdin charge depends on its basis, and suits only a comparison of the two places.", "clean_core": {"atoms_unlike_the_crystal's_by_common_neighbour_analysis_in_7.73_ang_of_line": {"other": 12}}, "at_the_core": {"ang_from_the_core's_middle": 1.8, "side": "away from the extra half-plane (stretched)", "clean_site's_Voronoi_volume_percent_over_the_crystal's": 16.7, "nearest_atoms": "13 W at 2.72–3.37 Å", "ang_off_its_site": 0.09, "host_atoms_that_moved_over_0.3_bonds": 0, "Lowdin_charge_e": 0.13, "moment_added_to_the_cell_muB": 0.0, "atoms": ["Nb 0.00 0.00 0.00", "W 0.95 2.18 -1.31", "W -1.05 2.17 1.30", "W 0.32 -2.39 1.32", "W -0.48 -2.39 -1.32", "W 1.21 0.03 2.63", "W -1.28 0.02 -2.63", "W 3.20 0.12 0.03", "W 1.96 2.21 1.28", "W -2.05 2.19 -1.29", "W 2.01 -2.28 -1.22", "W -3.29 0.10 -0.04", "W 2.21 0.07 -2.54", "W -2.15 -2.29 1.21", "W -2.30 0.06 2.53", "W 2.83 -2.21 1.35", "W -2.98 -2.23 -1.37"]}, "in_the_perfect_crystal": {"nearest_atoms": "14 W at 2.74–3.16 Å", "ang_off_its_site": 0.0, "host_atoms_that_moved_over_0.3_bonds": 0, "Lowdin_charge_e": 0.08, "moment_added_to_the_cell_muB": 0.0, "atoms": ["Nb 0.00 0.00 0.00", "W 0.92 0.00 2.58", "W -0.92 0.00 -2.59", "W -0.91 -2.24 1.29", "W -0.92 2.24 1.29", "W 0.91 -2.24 -1.29", "W 0.91 2.24 -1.29", "W 2.75 0.00 0.00", "W -2.75 0.00 0.00", "W 1.83 2.24 1.29", "W 1.83 -2.24 1.29", "W -1.83 -2.24 -1.29", "W -1.83 2.24 -1.29", "W -1.83 0.00 2.58", "W 1.82 0.00 -2.58"]}}, "run_times": ["PBEsol relaxation of the host alone in the dipole's cell, with a search for lower electronic states, in our DFT code (609 atoms): 160 s on one H200.", "a search of a defect's sites and shapes, with the learned potential PET-MAD, 2 runs (216 to 609 atoms): 60 to 255 s each on 16 vCPUs (Intel Xeon).", "PBEsol relaxation of the defect in the dipole's cell, with a search for lower electronic states, in our DFT code, 2 runs (609 atoms): 143 to 147 s each on one H200.", "PBEsol relaxation of the defect in the dipole's cell, with a search for lower electronic states, in our DFT code, 3 runs (609 atoms): 123 to 141 s each on one H100.", "PBEsol single point of the host alone in the dipole's cell, on a finer mesh, in our DFT code (609 atoms): 91 s on one H200.", "PBEsol single point of the defect in the dipole's cell, on a finer mesh, in our DFT code (609 atoms): 91 s on one H200.", "PBEsol single point of the defect in the dipole's cell, on a finer mesh, in our DFT code (609 atoms): 98 s on one H100.", "r²SCAN single point of the defect in the dipole's cell, with a search for lower electronic states, in our DFT code (609 atoms): 206 s on one H200.", "r²SCAN single point of the host alone in the dipole's cell, with a search for lower electronic states, in our DFT code (609 atoms): 192 s on one H200.", "RPBE single point of the defect in the dipole's cell, with a search for lower electronic states, in our DFT code (609 atoms): 117 s on one H200.", "RPBE single point of the host alone in the dipole's cell, with a search for lower electronic states, in our DFT code (609 atoms): 109 s on one H200.", "PBEsol relaxation of the host alone in the perfect supercell, with a search for lower electronic states, in our DFT code (216 atoms): 879 s on 8 vCPUs (AMD EPYC).", "PBEsol relaxation of the defect in the perfect supercell, with a search for lower electronic states, in our DFT code (216 atoms): 1,509 s on 8 vCPUs (AMD EPYC).", "PBEsol single point of the host alone in the perfect supercell, on a finer mesh, in our DFT code (216 atoms): 26 s on one H200.", "PBEsol single point of the defect in the perfect supercell, on a finer mesh, in our DFT code (216 atoms): 29 s on one H200.", "r²SCAN single point of the defect in the perfect supercell, with a search for lower electronic states, in our DFT code (216 atoms): 2,397 s on 8 vCPUs (AMD EPYC).", "r²SCAN single point of the host alone in the perfect supercell, with a search for lower electronic states, in our DFT code (216 atoms): 1,447 s on 8 vCPUs (AMD EPYC).", "RPBE single point of the defect in the perfect supercell, with a search for lower electronic states, in our DFT code (216 atoms): 1,378 s on 8 vCPUs (AMD EPYC).", "RPBE single point of the host alone in the perfect supercell, with a search for lower electronic states, in our DFT code (216 atoms): 934 s on 8 vCPUs (AMD EPYC)."]}